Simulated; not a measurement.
{"series": "Ordered monolayers: R = octyl; bare tetragonal SrTiO₃(001), TiO₂-ended; 2.20 molecules per nm²", "what_changes": "the head", "about": "These values are gathered from the members' own records, and the series may have further members that aren't given here. A pair of members is compared in the methods that have both. The methods disagree on it if two put it in opposite orders, each by more than any stated margin, and it's otherwise too close to tell if one is within that margin. Signs are counted likewise. A percentage is null where the mean size is within the margin. Agreement between methods doesn't show that they're right.", "quantities": [{"quantity": "the energy of the equation, per molecule, in eV", "methods_and_checks": ["Plane-wave PAW DFT in VASP 6.6.1, at 0 K with no vibrations. rev-vdW-DF2 relaxed the structures, and r²SCAN+rVV10, optB88-vdW and BEEF-vdW are single points on those. These calculations missed our marks against measured monolayers, as their changes of work function are off by 69 to 87%, mostly too negative, and their energies are unchecked. A second, harder search of 55 random layers found a packing over 0.1 eV lower for 3 of them, by up to 0.3 eV (16%). It moved their changes of work function, which depend strongly on the packing, by about 0.14 eV (12%) on average, and by up to 1.6 eV."], "members": [{"member": "R–PO(OH)₂ → RPO₃H* + H*", "rev-vdW-DF2": -3.54, "r²SCAN+rVV10": -3.87, "optB88-vdW": -3.87, "BEEF-vdW": -3.12}, {"member": "R–SO₃H → RSO₃* + H*", "rev-vdW-DF2": -3.22, "r²SCAN+rVV10": -3.55, "optB88-vdW": -3.62, "BEEF-vdW": -2.78}], "agreement": {"margin": 0.1, "all methods": {"on_each_member's_sign": {"agree": 2, "disagree": 0}, "on_each_pair's_order": {"agree": 1, "disagree": 0}}, "r²SCAN+rVV10 against rev-vdW-DF2": {"on_each_member's_sign": {"agree": 2, "disagree": 0}, "on_each_pair's_order": {"agree": 1, "disagree": 0}, "mean_difference": -0.33, "mean_absolute_difference_as_percent_of_the_mean_size": 9.8, "mean_absolute_difference_in_changes_between_members_as_percent_of_their_mean_size": 0.0}, "optB88-vdW against rev-vdW-DF2": {"on_each_member's_sign": {"agree": 2, "disagree": 0}, "on_each_pair's_order": {"agree": 1, "disagree": 0}, "mean_difference": -0.365, "mean_absolute_difference_as_percent_of_the_mean_size": 10.8, "mean_absolute_difference_in_changes_between_members_as_percent_of_their_mean_size": 21.9}, "BEEF-vdW against rev-vdW-DF2": {"on_each_member's_sign": {"agree": 2, "disagree": 0}, "on_each_pair's_order": {"agree": 1, "disagree": 0}, "mean_difference": 0.43, "mean_absolute_difference_as_percent_of_the_mean_size": 12.7, "mean_absolute_difference_in_changes_between_members_as_percent_of_their_mean_size": 6.3}}}, {"quantity": "the change of work function, in eV", "methods_and_checks": ["Plane-wave PAW DFT in VASP 6.6.1, at 0 K with no vibrations. rev-vdW-DF2 relaxed the structures, and r²SCAN+rVV10, optB88-vdW and BEEF-vdW are single points on those. These calculations missed our marks against measured monolayers, as their changes of work function are off by 69 to 87%, mostly too negative, and their energies are unchecked. A second, harder search of 55 random layers found a packing over 0.1 eV lower for 3 of them, by up to 0.3 eV (16%). It moved their changes of work function, which depend strongly on the packing, by about 0.14 eV (12%) on average, and by up to 1.6 eV."], "members": [{"member": "R–PO(OH)₂ → RPO₃H* + H*", "rev-vdW-DF2": -0.67, "r²SCAN+rVV10": -0.6, "optB88-vdW": -0.66, "BEEF-vdW": -0.61}, {"member": "R–SO₃H → RSO₃* + H*", "rev-vdW-DF2": -0.08, "r²SCAN+rVV10": -0.01, "optB88-vdW": -0.07, "BEEF-vdW": -0.01}], "agreement": {"margin": 0.3, "all methods": {"on_each_member's_sign": {"agree": 1, "disagree": 0, "too_close_to_tell": 1}, "on_each_pair's_order": {"agree": 1, "disagree": 0}}, "r²SCAN+rVV10 against rev-vdW-DF2": {"on_each_member's_sign": {"agree": 1, "disagree": 0, "too_close_to_tell": 1}, "on_each_pair's_order": {"agree": 1, "disagree": 0}, "mean_difference": 0.07, "mean_absolute_difference_as_percent_of_the_mean_size": 18.7, "mean_absolute_difference_in_changes_between_members_as_percent_of_their_mean_size": 0.0}, "optB88-vdW against rev-vdW-DF2": {"on_each_member's_sign": {"agree": 1, "disagree": 0, "too_close_to_tell": 1}, "on_each_pair's_order": {"agree": 1, "disagree": 0}, "mean_difference": 0.01, "mean_absolute_difference_as_percent_of_the_mean_size": 2.7, "mean_absolute_difference_in_changes_between_members_as_percent_of_their_mean_size": 0.0}, "BEEF-vdW against rev-vdW-DF2": {"on_each_member's_sign": {"agree": 1, "disagree": 0, "too_close_to_tell": 1}, "on_each_pair's_order": {"agree": 1, "disagree": 0}, "mean_difference": 0.065, "mean_absolute_difference_as_percent_of_the_mean_size": 17.3, "mean_absolute_difference_in_changes_between_members_as_percent_of_their_mean_size": 1.7}}}]}